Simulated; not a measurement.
{"material": "amorphous Al₆₇Sc₂₄Si₉ oxide", "family": "silicate, aluminate and oxynitride glasses", "design": {"Al": 67, "Mg": 0, "Sr": 0, "La": 0, "Y": 0, "Sc": 24, "Ta": 0, "Ti": 0, "nitrogen": 0}, "nominal_atomic_percent": {"Al": 26.33, "Sc": 9.43, "Si": 3.54, "O": 60.71}, "method": "One small cell of this glass, which a learned potential quenched from the melt. r²SCAN in the DFT code relaxed the atoms without spin, in a cell whose volume the potential had set, and HSE06 was run on the result. A gap lies between a cell's highest filled and lowest empty levels at Γ, so tail and defect states count. The formation energy is from the elements' crystals and O₂ and N₂ molecules, with no correction. The quench is many orders of magnitude faster than any real melt's, and the glass has no hydrogen or pores, so a deposited film may be denser or lighter. This composition may crystallise or unmix when it is really melted.", "check_against_measurements": "None of these values has been checked against measurements.", "atoms_in_the_cell": {"Al": 20, "O": 48, "Sc": 8, "Si": 3}, "shows_crystalline_order": false, "formation_energy_ev_per_atom": -3.235, "r2scan_gap_ev": 3.933, "hse06_gap_ev": 5.218, "relaxation": {"converged": true, "steps": 6, "energy_change_ev": -0.068, "largest_force_left_ev_per_angstrom": 0.052}, "structure_from_the_learned_potential": {"cubic_cell_side_angstrom": 9.795, "positions_angstrom": {"Al": [[3.466, 2.618, 8.804], [5.872, 1.485, 3.26], [7.857, 4.636, 8.022], [6.4, 3.232, 0.855], [3.962, 3.202, 1.761], [2.477, 0.018, 7.466], [0.846, 2.732, 1.066], [2.788, 8.504, 5.088], [4.955, 8.184, 3.078], [5.04, 4.145, 6.299], [0.107, 2.447, 4.321], [4.056, 8.034, 9.668], [6.248, 4.445, 3.777], [3.259, 5.345, 7.887], [7.554, 2.426, 5.931], [0.503, 7.032, 6.936], [6.198, 6.611, 6.537], [8.632, 5.017, 1.458], [2.129, 5.305, 0.682], [5.21, 0.048, 7.163]], "O": [[3.517, 6.319, 9.414], [1.917, 5.723, 6.73], [4.807, 3.03, 0.112], [2.233, 4.173, 9.024], [5.948, 9.568, 3.732], [6.954, 1.77, 1.765], [6.242, 7.198, 2.402], [1.594, 3.325, 4.889], [1.55, 6.95, 1.086], [0.849, 6.116, 3.944], [6.376, 8.343, 6.479], [2.461, 8.794, 9.091], [4.695, 5.83, 6.927], [6.728, 5.751, 5.067], [8.492, 8.742, 3.09], [1.228, 1.356, 7.657], [4.534, 4.375, 4.622], [8.827, 1.189, 5.042], [9.316, 5.32, 7.127], [2.499, 2.129, 0.816], [8.764, 6.763, 1.533], [7.648, 4.266, 0.088], [8.98, 7.557, 5.73], [1.663, 8.402, 6.49], [6.539, 1.019, 6.472], [6.517, 2.707, 4.395], [4.015, 8.679, 1.574], [8.939, 3.627, 5.243], [3.795, 7.368, 4.165], [5.551, 4.019, 2.194], [5.364, 8.702, 8.698], [8.616, 0.085, 7.989], [3.863, 1.023, 8.155], [7.944, 4.754, 3.033], [0.455, 4.436, 1.089], [8.868, 2.793, 7.618], [2.88, 4.563, 2.142], [1.91, 9.198, 3.665], [9.54, 1.735, 0.079], [0.13, 7.572, 8.663], [4.169, 1.698, 2.735], [3.77, 9.54, 6.116], [6.664, 3.772, 6.944], [0.288, 1.99, 2.609], [7.156, 6.319, 8.03], [0.689, 9.24, 1.152], [7.584, 8.893, 0.712], [3.704, 3.575, 7.273]], "Sc": [[7.75, 9.277, 5.249], [7.458, 8.303, 8.507], [2.698, 0.387, 2.057], [0.889, 3.829, 6.779], [0.637, 7.751, 2.866], [8.675, 0.645, 1.661], [2.655, 5.033, 4.185], [8.774, 5.607, 4.842]], "Si": [[9.477, 1.401, 8.25], [1.119, 8.12, 0.01], [7.629, 7.843, 1.96]]}}, "structure_relaxed_by_dft": {"cubic_cell_side_angstrom": 9.795, "positions_angstrom": {"Al": [[3.466, 2.625, 8.801], [5.88, 1.492, 3.271], [7.829, 4.651, 8.019], [6.396, 3.248, 0.865], [3.961, 3.198, 1.759], [2.487, 0.014, 7.462], [0.847, 2.74, 1.074], [2.809, 8.506, 5.09], [4.979, 8.185, 3.094], [5.019, 4.16, 6.299], [0.089, 2.446, 4.311], [4.053, 8.029, 9.673], [6.248, 4.441, 3.782], [3.251, 5.334, 7.883], [7.554, 2.433, 5.948], [0.502, 7.029, 6.927], [6.185, 6.618, 6.527], [8.635, 5.018, 1.457], [2.148, 5.317, 0.68], [5.216, 0.047, 7.156]], "O": [[3.515, 6.311, 9.416], [1.896, 5.696, 6.717], [4.807, 3.029, 0.115], [2.239, 4.168, 9.04], [5.96, 9.577, 3.737], [6.962, 1.777, 1.76], [6.265, 7.195, 2.428], [1.59, 3.327, 4.862], [1.562, 6.963, 1.095], [0.868, 6.134, 3.921], [6.38, 8.352, 6.479], [2.465, 8.784, 9.088], [4.685, 5.839, 6.922], [6.738, 5.748, 5.065], [8.507, 8.752, 3.084], [1.22, 1.336, 7.655], [4.527, 4.385, 4.618], [8.826, 1.194, 5.057], [9.3, 5.307, 7.142], [2.496, 2.131, 0.833], [8.763, 6.763, 1.548], [7.644, 4.269, 0.088], [8.975, 7.54, 5.734], [1.668, 8.396, 6.482], [6.557, 1.014, 6.486], [6.519, 2.71, 4.407], [4.042, 8.685, 1.584], [8.952, 3.641, 5.248], [3.836, 7.382, 4.189], [5.544, 4.012, 2.205], [5.356, 8.7, 8.697], [8.619, 0.062, 8.028], [3.855, 1.025, 8.163], [7.943, 4.724, 3.024], [0.462, 4.446, 1.093], [8.853, 2.752, 7.591], [2.886, 4.565, 2.147], [1.942, 9.187, 3.642], [9.532, 1.767, 0.065], [0.146, 7.549, 8.66], [4.178, 1.695, 2.735], [3.773, 9.553, 6.119], [6.639, 3.775, 6.952], [0.263, 1.984, 2.597], [7.131, 6.331, 8.038], [0.681, 9.243, 1.133], [7.56, 8.886, 0.718], [3.693, 3.58, 7.274]], "Sc": [[7.757, 9.276, 5.263], [7.43, 8.293, 8.507], [2.736, 0.389, 2.053], [0.859, 3.826, 6.766], [0.645, 7.771, 2.86], [8.661, 0.651, 1.603], [2.639, 5.01, 4.186], [8.764, 5.617, 4.816]], "Si": [[9.476, 1.386, 8.24], [1.119, 8.121, 0.008], [7.638, 7.849, 1.968]]}}, "run_times": ["a learned potential's quench at 7 K/ps in LAMMPS, 4 melts to a run, 4 runs (400 to 402 atoms): 3,251 to 5,290 s each on 4 vCPUs (AMD EPYC, Intel Xeon).", "a learned potential's quench of 6 small cells in LAMMPS (79 atoms): 354 s on 4 vCPUs (AMD EPYC).", "r²SCAN relaxation, 6 runs (79 to 81 atoms): 24 to 52 s each on 16 vCPUs (AMD EPYC, Intel Xeon).", "r²SCAN single point, 6 runs (79 to 81 atoms): 5 to 12 s each on 16 vCPUs (AMD EPYC, Intel Xeon).", "HSE06 single point, 6 runs (79 to 81 atoms): 11 to 19 s each on 16 vCPUs (AMD EPYC, Intel Xeon)."]}